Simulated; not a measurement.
{"formula": "Ni6Ge2H", "space_group": "Fm-3m", "property": "orbital make-up of the electronic states", "method": {"name": "r²SCAN, with Löwdin's projections of the states", "program": "our DFT code", "known_error": "In our tests on 61 crystals, our DFT code and VASP agreed within 0.05 eV on a centre and 1 point on a share nine times in ten, but another choice of orbitals often changes a share by 10 to 60% of itself, and typically moves a centre by 0.1 eV, or by 0.3 for an early metal's d and 0.7 for a metal's p."}, "notes": ["Our DFT code projects the states on free atoms' orbitals, made orthogonal by Löwdin's method, and our own script averages over energy, so counts and shares are approximate.", "A shell's centre is the mean energy of the middle 80% of its filled states, over all its element's atoms, and its marks are the means around their 10% and 90% points. Its count includes its share of the bonds, so a formally empty shell has one too.", "Energies are from the Fermi level, and states are counted down to −12 eV, or −17 for Ge 4s and Ge 4p. A shell may have gaps between its marks, so its centre is a mean and needn't be a level. Weight in a distant band can pull a mark far out, and the centre too.", "Densities of states are of both spins, and are converged to about 5%, except beside narrow peaks and in dips. Those at the Fermi level are averaged over about 0.1 eV, so beside a steep edge they take in its tail.", "The rest of the states lies in shells that aren't named, such as most elements' outer s, or in no orbital, as between the atoms. Most metals' empty p shells aren't projected on, so their neighbours' counts and shares take in part of that weight."], "values": {"filled_shells": {"Ni 3d": {"electrons_per_atom": 8.9, "centre_eV": -2.31, "lower_mark_eV": -4.4, "upper_mark_eV": -1.0}, "Ge 4s": {"electrons_per_atom": 1.5, "centre_eV": -10.18, "lower_mark_eV": -12.1, "upper_mark_eV": -4.3}, "Ge 4p": {"electrons_per_atom": 3.1, "centre_eV": -5.13, "lower_mark_eV": -7.8, "upper_mark_eV": -2.5}, "H 1s": {"electrons_per_atom": 1.2, "centre_eV": -8.53, "lower_mark_eV": -10.1, "upper_mark_eV": -4.0}}, "states_at_the_fermi_level_per_eV_per_atom": 0.36, "mean_states_per_eV_per_atom_in_ranges_from_the_fermi_level": {"−1.5 to 0 eV": 1.21, "−0.3 to 0 eV": 0.24, "0 to 0.3 eV": 0.68, "0 to 1.5 eV": 0.43}, "shares_at_the_fermi_level_percent": {"Ni 3d": 77, "Ge 4p": 19, "H 1s": 1, "the rest": 4}, "states_at_the_fermi_level_per_eV_per_atom_of_its_element": {"Ni 3d": 0.42, "Ge 4s": 0.005, "Ge 4p": 0.31, "H 1s": 0.016}}, "structure": {"cell": {"a": 7.123}, "sites": [["Ni", "24e", 0.2527, 0, 0], ["Ge", "8c", 0.25, 0.25, 0.25], ["H", "4a", 0, 0, 0]], "relaxed_in": "r²SCAN", "starting_structure": "a guess, made by putting other elements into another crystal's structure, and relaxing or resizing it with learned potentials"}, "ground_state": {"method": "r²SCAN", "program": "our DFT code", "energy_above_hull_meV_per_atom": 0, "magnetic_order": "none"}, "notes_on_the_results": {"notes": ["Within 1.5 eV of the Fermi level the density of states, per eV and atom and averaged over about 0.1 eV, is highest (3.50) at −1.45 eV. It stays above half of that from −1.93 to −1.12 eV, which reaches beyond those 1.5 eV. Within 1.5 eV of the Fermi level it is lowest (0.21) at −0.25 eV."]}, "run_times": {"this_property": ["Our DFT code, r²SCAN single point with density of states (9 atoms, 9×9×9 k-mesh, 16×16×16 k-mesh for the density of states): 37 s on 4 vCPUs (Intel Xeon)."]}}